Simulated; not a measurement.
{"material": "Fm-3m LaTe(100) on I-42m Cu₂ZnGeSe₄(001)", "family": "metals on semiconductors and insulators", "design": {"substrate": "Cu2ZnGeSe4", "film": "LaTe", "fit": 1}, "method": "One abrupt interface between two stoichiometric slabs in vacuum, at 0 K, with the film strained to the substrate. Indices are on the axes of each space group's standard setting. Each crystal was relaxed beforehand in r²SCAN+rVV10 in VASP. The learned potential PET-MAD ranked its faces and endings, and with D3 chose the arrangement, and but for magnetic metals and some other magnets set the film's thinning and inner displacements and each slab's far face, which DFT holds as they are. r²SCAN+rVV10 in our DFT code (PAW, 480 eV, dipole correction) relaxed up to 6 Å on each side of the interface, and the same atoms of each slab alone, for up to three pairs of endings. The values are those of the pair with the highest work of separation less the cost of its two cuts, which is the potential's less what the bare slabs gain in DFT. Band edges are those of the unstrained bulk crystals in HSE06, plus any spin–orbit shift from r²SCAN in VASP, lined up by the atoms' potentials in each slab's middle, and followed to the interface along any field there.", "check_against_measurements": {"summary": "The barriers were compared with published measurements on 249 pairs, whatever face was measured and with a pair's two barriers related by its measured gap, and were 0.45 eV off for electrons and 0.53 for holes (root mean square), with the largest misses on wide gaps. Their differences between two substrates under one metal beat predicting none, though for electrons only narrowly without the gaps of over 5 eV, but those between two metals on one substrate didn't: they were 0.44 eV off against 0.38, though 70% of those measured at 0.2 eV or more had the right sign. The works were compared with those of 62 pairs, mostly from liquid drops on ceramics or glass and then raised by 28% (the median by which the solid metals' calculated surface energies exceed their liquids' measured surface tensions), and were 0.76 J/m² too high on average, most of all on nitrides, SiC and diamond, and their differences were worse than predicting none (1.04 against 0.54 J/m²). The dipole is unchecked. Where two metals' barriers were calculated to differ by 0.65 eV or more, the measured difference was typically a third of that, so a ranking of metals is the calculation's, and may not hold in real contacts. The 25 electron barriers that were calculated at 0.6 eV or less, with 1.5 eV or more for holes, were 0.5 eV too low on average. About a fifth of the library was added after this comparison: most of its magnets, ordered alloys and semimetals, every crystal of over 24 atoms, and those with Pr, Nd or a noble gas. Eleven electron barriers with those metals, seven of them Cr's, were then 0.77 eV off, or 0.43 without Cr on BN, which was 2.2 eV too low. Three more were stopped unfinished.", "properties": {"electron barrier": {"bar": "missed, with an error in a change of substrate of 0.63 eV, against a bar of 0.40 and 1.31 for predicting no change", "least_change_taken_as_resolved": "0.65 eV"}, "hole barrier": {"bar": "missed, with an error in a change of substrate of 0.80 eV, against a bar of 0.40 and 1.71 for predicting no change", "least_change_taken_as_resolved": "0.8 eV"}}, "failed": {"a barrier's change between two metals on one substrate": "an error of 0.44 eV, against a bar of 0.40 and 0.38 for predicting no change", "work of separation": "an error in a change of 1.04 J/m², against a bar of 0.45 and 0.54 for predicting no change"}}, "warnings": ["Nothing tests how far the two crystals would react in time, or whether this interface could be grown. Other faces, endings or oxygen contents can give very different values."], "caution": "Some of these results are doubtful; see the notes after them.", "substrate": {"formula": "Cu2ZnGeSe4", "space_group": "I-42m", "lattice_lengths_A": [5.562, 5.562, 11.136], "face": "(001)", "cells_in_the_ending": 1, "outer_planes_before_relaxing": "Cu, Se₂ at 1.3 Å, ZnGe at 2.8 Å (the cut goes through a plane of Cu₂, and leaves it partly filled, with Cu)", "on_the_relaxed_bare_face": "each element's outermost atom lies at a depth of 0.0 Å for Cu, 0.2 Å for Se, 1.6 Å for Zn and 1.7 Å for Ge", "hse06_gap_eV": 0.8, "r2scan_rvv10_gap_without_spin_orbit_coupling_eV": 0.11, "spin_orbit_coupling_included": true, "bare_ionisation_energy_eV": 5.18, "bare_electron_affinity_eV": 4.38}, "film": {"formula": "LaTe", "space_group": "Fm-3m", "lattice_lengths_A": [6.466, 6.466, 6.466], "face": "(100)", "cells_in_the_ending": 1, "outer_planes_before_relaxing": "LaTe, LaTe at 3.2 Å", "on_the_relaxed_bare_face": "each element's outermost atom lies at a depth of 0.0 Å for Te and 0.6 Å for La", "note": "The lattice lengths are the unstrained crystal's, and the bare levels the strained film's.", "bare_work_function_eV": 3.09}, "fit": "8 cells of LaTe(100) on 5 of Cu₂ZnGeSe₄(001), with [010] along [120], in 154.7 Å² and 224 atoms; the film is strained by −3.8% and −3.8% in the plane and +0.8% along its normal", "values": {"electron_barrier_eV": 0.31, "hole_barrier_eV": 0.48, "work_of_separation_J_per_m2": 1.49, "shortest_distance_across_A": 2.67, "interface_dipole_eV": -1.61}, "standard_errors": {"electron_barrier_eV": 0.2, "hole_barrier_eV": 0.2, "interface_dipole_eV": 0.2}, "definitions": {"electron_barrier_eV": "The substrate's conduction edge less the Fermi level.", "hole_barrier_eV": "The Fermi level less the substrate's valence edge.", "work_of_separation_J_per_m2": "The energy to part the interface into two relaxed slabs, with the film still strained.", "shortest_distance_across_A": "The shortest distance between an atom of the substrate and one of the film.", "interface_dipole_eV": "How far joining raises the film's levels against the substrate's, from where a common vacuum level puts them.", "standard_errors": "Rough allowances for tied endings, a field in a slab, charge in r²SCAN's bands or a semimetal's gap on the k-mesh. They aren't statistical, and leave out the method's own error."}, "search": ["the learned potential PET-MAD, with D3's dispersion, relaxed 32 placings, and has a work of separation of 1.54 J/m² for this one", "Cu₂ZnGeSe₄ ends, before relaxing and in one cell of its face, in Cu, Se₂ at 1.3 Å, ZnGe at 2.8 Å (the cut goes through a plane of Cu₂, and leaves it partly filled, with Cu)", "LaTe ends, before relaxing and in one cell of its face, in LaTe, LaTe at 3.2 Å"], "other_endings": [], "bonding": "shortest distance across 2.67 Å (Te–Cu, the film's atom first); contacts within 1.17 times their covalent radii and 0.7 Å of both atoms' shortest: Te–Cu 2.6 per nm² at 2.67–2.71 Å, La–Se 11.6 per nm² at 2.83–3.19 Å, La–Cu 0.6 per nm² at 3.23 Å", "structure": {"cell_A": [[5.562, 11.123, 0.0], [-11.123, 5.562, 0.0], [0.0, 0.0, 48.0]], "symbols": "Cu Se Se Zn Ge Se Se Cu Cu Se Se Zn Ge Se Se Cu Cu Se Se Zn Ge Se Se Cu Cu Se Se Zn Ge Se Se Cu Cu Se Se Zn Ge Se Se Cu Cu Se Se Zn Ge Se Se Cu Cu Se Se Zn Ge Se Se Cu Cu Se Se Zn Ge Se Se Cu Cu Se Se Zn Ge Se Se Cu Cu Se Se Zn Ge Se Se Cu Cu Se Se Zn Ge Se Se Cu Cu Se Se Zn Ge Se Se Cu Cu Se Se Zn Ge Se Se Cu Cu Se Se Zn Ge Se Se Cu Cu Se Se Zn Ge Se Se Cu Cu Se Se Zn Ge Se Se Cu Cu Se Se Zn Ge Se Se Cu Cu Se Se Zn Ge Se Se Cu Cu Se Se Zn Ge Se Se Cu Cu Se Se Zn Ge Se Se Cu La Te La Te La Te La Te La Te La Te La Te La Te La Te La Te La Te La Te La Te La Te La Te La Te La Te La Te La Te La Te La Te La Te La Te La Te La Te La Te La Te La Te La Te La Te La Te La Te", "substrate_atoms": 160, "positions_from_the_learned_potential_A": [[-2.79, 11.14, 7.19], [-4.39, 9.62, 7.38], [-1.16, 7.07, 7.38], [-2.78, 8.34, 8.79], [-0.0, 11.12, 8.85], [-1.38, 9.76, 10.29], [-4.19, 6.92, 10.29], [-0.0, 8.34, 11.63], [-2.78, 11.12, 11.63], [-1.42, 6.98, 12.98], [-4.14, 9.71, 12.98], [-0.0, 11.12, 14.42], [-2.78, 8.34, 14.42], [-4.14, 6.98, 15.86], [-1.42, 9.71, 15.86], [-2.78, 11.12, 17.2], [-0.0, 8.34, 17.2], [-4.2, 9.76, 18.55], [-1.36, 6.92, 18.55], [-2.78, 8.34, 19.99], [-0.0, 11.12, 19.99], [-1.36, 9.76, 21.42], [-4.2, 6.92, 21.42], [-0.12, 8.21, 22.79], [-2.78, 11.1, 22.77], [-1.44, 6.86, 24.26], [-3.99, 9.58, 24.18], [-5.72, 5.54, 25.3], [-2.23, 8.69, 25.66], [-3.78, 7.78, 27.58], [0.85, 11.31, 27.43], [-5.56, 9.29, 28.24], [-8.35, 5.58, 7.19], [-4.39, 15.18, 7.38], [-1.16, 12.63, 7.38], [-2.78, 13.9, 8.79], [-5.56, 5.56, 8.85], [-6.94, 4.2, 10.29], [-4.19, 12.48, 10.29], [-0.0, 13.9, 11.63], [-8.34, 5.56, 11.63], [-1.42, 12.54, 12.98], [-4.14, 15.27, 12.98], [-5.56, 5.56, 14.42], [-2.78, 13.9, 14.42], [-4.14, 12.54, 15.86], [-6.98, 4.14, 15.86], [-8.34, 5.56, 17.2], [-0.0, 13.9, 17.2], [-4.2, 15.32, 18.55], [-1.36, 12.49, 18.55], [-2.78, 13.9, 19.99], [-5.56, 5.56, 19.99], [-6.92, 4.2, 21.42], [-4.2, 12.49, 21.42], [-5.53, 2.8, 22.71], [-8.43, 5.48, 22.77], [-1.49, 12.65, 24.08], [-4.13, 15.27, 24.33], [-5.54, 11.22, 25.26], [-3.63, 13.02, 25.25], [-2.74, 12.99, 27.62], [-6.61, 4.97, 27.47], [-3.32, 15.24, 28.27], [2.78, 5.58, 7.19], [1.17, 4.06, 7.38], [-6.72, 7.07, 7.38], [-8.34, 8.34, 8.79], [-5.56, 11.12, 8.85], [-6.94, 9.76, 10.29], [-9.75, 6.92, 10.29], [-5.56, 8.34, 11.63], [2.78, 5.56, 11.63], [-6.98, 6.98, 12.98], [1.42, 4.14, 12.98], [-5.56, 11.12, 14.42], [-8.34, 8.34, 14.42], [-9.71, 6.98, 15.86], [-6.98, 9.71, 15.86], [2.78, 5.56, 17.2], [-5.56, 8.34, 17.2], [1.36, 4.2, 18.55], [-6.92, 6.92, 18.55], [-8.34, 8.34, 19.99], [-5.56, 11.12, 19.99], [-6.92, 9.76, 21.42], [-9.76, 6.92, 21.42], [-5.54, 8.32, 22.77], [2.67, 5.49, 22.76], [-7.07, 7.03, 24.06], [1.42, 4.08, 24.21], [5.07, 10.66, 25.51], [-7.45, 9.21, 25.12], [-7.81, 8.4, 27.52], [-6.03, 11.59, 27.63], [1.02, 2.28, 28.23], [2.78, 11.14, 7.19], [1.17, 9.62, 7.38], [-6.72, 12.63, 7.38], [2.78, 8.34, 8.79], [5.56, 11.12, 8.85], [4.18, 9.76, 10.29], [1.37, 6.92, 10.29], [-5.56, 13.9, 11.63], [2.78, 11.12, 11.63], [-6.98, 12.54, 12.98], [1.42, 9.71, 12.98], [5.56, 11.12, 14.42], [2.78, 8.34, 14.42], [1.42, 6.98, 15.86], [4.14, 9.71, 15.86], [2.78, 11.12, 17.2], [-5.56, 13.9, 17.2], [1.36, 9.76, 18.55], [-6.92, 12.49, 18.55], [2.78, 8.34, 19.99], [5.56, 11.12, 19.99], [4.2, 9.76, 21.42], [1.36, 6.92, 21.42], [-5.49, 14.0, 22.81], [2.81, 11.17, 22.77], [-7.1, 12.64, 23.99], [1.4, 9.65, 23.98], [0.31, 5.73, 25.6], [3.19, 8.84, 25.47], [1.55, 7.6, 27.05], [-10.75, 5.57, 27.79], [-0.2, 9.26, 26.7], [-2.79, 5.58, 7.19], [-4.39, 4.06, 7.38], [-1.16, 1.51, 7.38], [-2.78, 2.78, 8.79], [-0.0, 5.56, 8.85], [-1.38, 4.2, 10.29], [1.37, 12.48, 10.29], [-0.0, 2.78, 11.63], [-2.78, 5.56, 11.63], [-1.42, 1.42, 12.98], [-4.14, 4.14, 12.98], [-0.0, 5.56, 14.42], [-2.78, 2.78, 14.42], [1.42, 12.54, 15.86], [-1.42, 4.14, 15.86], [-2.78, 5.56, 17.2], [-0.0, 2.78, 17.2], [-4.2, 4.2, 18.55], [-1.36, 1.36, 18.55], [-2.78, 2.78, 19.99], [-0.0, 5.56, 19.99], [-1.36, 4.2, 21.42], [1.36, 12.49, 21.42], [-0.09, 2.66, 22.85], [-2.83, 5.52, 22.78], [-1.52, 1.38, 24.32], [-4.2, 4.12, 24.15], [-0.02, 11.19, 25.16], [-2.1, 3.61, 25.41], [-3.27, 3.38, 27.69], [0.07, 4.45, 27.74], [-4.27, 5.51, 28.21], [-1.58, 10.88, 40.28], [-4.36, 12.27, 40.81], [-4.36, 12.26, 37.41], [-1.58, 10.87, 37.19], [-1.58, 10.87, 33.99], [-4.36, 12.26, 33.96], [-4.36, 12.26, 29.88], [-1.51, 10.87, 30.73], [-4.36, 5.32, 40.28], [-7.15, 6.7, 40.81], [-7.15, 6.7, 37.41], [-4.37, 5.31, 37.19], [-4.37, 5.3, 34.06], [-7.14, 6.7, 34.03], [-7.16, 6.7, 29.72], [-4.46, 5.23, 30.87], [-0.19, 6.71, 40.28], [-2.97, 8.1, 40.81], [-2.97, 8.09, 37.41], [-0.19, 6.7, 37.19], [-0.18, 6.7, 34.0], [-2.97, 8.09, 33.93], [-3.04, 8.07, 30.38], [-0.13, 6.76, 30.76], [3.98, 8.1, 40.28], [1.2, 9.49, 40.81], [1.2, 9.48, 37.41], [3.98, 8.09, 37.19], [3.97, 8.07, 34.0], [1.2, 9.48, 34.04], [1.24, 9.47, 29.57], [3.91, 8.06, 30.73], [2.59, 12.27, 40.28], [-0.19, 13.66, 40.81], [-0.19, 13.65, 37.41], [2.59, 12.26, 37.19], [2.58, 12.26, 34.01], [-0.19, 13.64, 34.06], [-0.21, 13.66, 28.98], [2.52, 12.22, 30.8], [1.2, 2.53, 40.28], [-1.58, 3.92, 40.81], [-1.58, 3.92, 37.41], [1.2, 2.53, 37.19], [1.2, 2.53, 34.06], [-1.58, 3.92, 33.95], [-1.6, 3.92, 29.99], [1.3, 2.65, 30.88], [-5.75, 9.49, 40.28], [2.59, 5.31, 40.81], [2.59, 5.31, 37.41], [-5.76, 9.48, 37.19], [-5.76, 9.48, 34.06], [2.59, 5.31, 34.05], [2.57, 5.31, 29.0], [-5.88, 9.5, 30.87], [-2.97, 15.05, 40.28], [5.37, 10.88, 40.81], [5.37, 10.87, 37.41], [-2.98, 15.04, 37.19], [-2.96, 15.04, 34.06], [5.37, 10.86, 33.99], [5.44, 10.9, 30.57], [-2.82, 15.01, 30.88]], "relaxed_positions_A": [[-2.79, 11.14, 7.19], [-4.39, 9.62, 7.38], [-1.16, 7.07, 7.38], [-2.78, 8.34, 8.79], [-0.0, 11.12, 8.85], [-1.38, 9.76, 10.29], [-4.19, 6.92, 10.29], [0.0, 8.34, 11.63], [-2.78, 11.12, 11.63], [-1.42, 6.98, 12.98], [-4.14, 9.71, 12.98], [0.0, 11.12, 14.42], [-2.78, 8.34, 14.42], [-4.14, 6.98, 15.86], [-1.42, 9.71, 15.86], [-2.78, 11.12, 17.2], [0.0, 8.34, 17.2], [-4.2, 9.76, 18.55], [-1.36, 6.92, 18.55], [-2.78, 8.34, 19.99], [0.0, 11.12, 19.99], [-1.36, 9.76, 21.42], [-4.2, 6.92, 21.42], [-0.12, 8.2, 22.79], [-2.79, 11.11, 22.78], [-1.45, 6.85, 24.27], [-3.99, 9.58, 24.18], [-5.7, 5.53, 25.32], [-2.22, 8.7, 25.66], [-3.79, 7.79, 27.57], [0.87, 11.32, 27.42], [-5.55, 9.29, 28.23], [-8.35, 5.58, 7.19], [-4.39, 15.18, 7.38], [-1.16, 12.63, 7.38], [-2.78, 13.9, 8.79], [-5.56, 5.56, 8.85], [-6.94, 4.2, 10.29], [-4.19, 12.48, 10.29], [0.0, 13.9, 11.63], [-8.34, 5.56, 11.63], [-1.42, 12.54, 12.98], [-4.14, 15.27, 12.98], [-5.56, 5.56, 14.42], [-2.78, 13.9, 14.42], [-4.14, 12.54, 15.86], [-6.98, 4.14, 15.86], [-8.34, 5.56, 17.2], [0.0, 13.9, 17.2], [-4.2, 15.32, 18.55], [-1.36, 12.49, 18.55], [-2.78, 13.9, 19.99], [-5.56, 5.56, 19.99], [-6.92, 4.2, 21.42], [-4.2, 12.49, 21.42], [-5.52, 2.82, 22.69], [-8.42, 5.49, 22.74], [-1.47, 12.67, 24.06], [-4.12, 15.28, 24.3], [-5.54, 11.21, 25.25], [-3.63, 13.03, 25.2], [-2.74, 12.99, 27.6], [-6.6, 4.96, 27.48], [-3.32, 15.24, 28.25], [2.78, 5.58, 7.19], [1.17, 4.06, 7.38], [-6.72, 7.07, 7.38], [-8.34, 8.34, 8.79], [-5.56, 11.12, 8.85], [-6.94, 9.76, 10.29], [-9.75, 6.92, 10.29], [-5.56, 8.34, 11.63], [2.78, 5.56, 11.63], [-6.98, 6.98, 12.98], [1.42, 4.14, 12.98], [-5.56, 11.12, 14.42], [-8.34, 8.34, 14.42], [-9.71, 6.98, 15.86], [-6.98, 9.71, 15.86], [2.78, 5.56, 17.2], [-5.56, 8.34, 17.2], [1.36, 4.2, 18.55], [-6.92, 6.92, 18.55], [-8.34, 8.34, 19.99], [-5.56, 11.12, 19.99], [-6.92, 9.76, 21.42], [-9.76, 6.92, 21.42], [-5.56, 8.31, 22.78], [2.68, 5.48, 22.75], [-7.07, 7.0, 24.08], [1.41, 4.08, 24.19], [5.09, 10.68, 25.49], [-7.45, 9.21, 25.08], [-7.8, 8.42, 27.53], [-6.04, 11.58, 27.62], [1.03, 2.26, 28.23], [2.78, 11.14, 7.19], [1.17, 9.62, 7.38], [-6.72, 12.63, 7.38], [2.78, 8.34, 8.79], [5.56, 11.12, 8.85], [4.18, 9.76, 10.29], [1.37, 6.92, 10.29], [-5.56, 13.9, 11.63], [2.78, 11.12, 11.63], [-6.98, 12.54, 12.98], [1.42, 9.71, 12.98], [5.56, 11.12, 14.42], [2.78, 8.34, 14.42], [1.42, 6.98, 15.86], [4.14, 9.71, 15.86], [2.78, 11.12, 17.2], [-5.56, 13.9, 17.2], [1.36, 9.76, 18.55], [-6.92, 12.49, 18.55], [2.78, 8.34, 19.99], [5.56, 11.12, 19.99], [4.2, 9.76, 21.42], [1.36, 6.92, 21.42], [-5.5, 13.97, 22.81], [2.79, 11.15, 22.76], [-7.12, 12.63, 24.0], [1.39, 9.64, 24.0], [0.29, 5.72, 25.59], [3.19, 8.84, 25.48], [1.57, 7.61, 27.08], [-10.72, 5.57, 27.76], [-0.16, 9.27, 26.67], [-2.79, 5.58, 7.19], [-4.39, 4.06, 7.38], [-1.16, 1.51, 7.38], [-2.78, 2.78, 8.79], [-0.0, 5.56, 8.85], [-1.38, 4.2, 10.29], [1.37, 12.48, 10.29], [0.0, 2.78, 11.63], [-2.78, 5.56, 11.63], [-1.42, 1.42, 12.98], [-4.14, 4.14, 12.98], [0.0, 5.56, 14.42], [-2.78, 2.78, 14.42], [1.42, 12.54, 15.86], [-1.42, 4.14, 15.86], [-2.78, 5.56, 17.2], [0.0, 2.78, 17.2], [-4.2, 4.2, 18.55], [-1.36, 1.36, 18.55], [-2.78, 2.78, 19.99], [0.0, 5.56, 19.99], [-1.36, 4.2, 21.42], [1.36, 12.49, 21.42], [-0.09, 2.66, 22.83], [-2.84, 5.52, 22.77], [-1.52, 1.38, 24.29], [-4.2, 4.12, 24.16], [-0.0, 11.23, 25.15], [-2.09, 3.59, 25.39], [-3.27, 3.4, 27.68], [0.08, 4.42, 27.72], [-4.27, 5.52, 28.2], [-1.58, 10.88, 40.3], [-4.36, 12.27, 40.82], [-4.36, 12.26, 37.42], [-1.58, 10.87, 37.2], [-1.57, 10.88, 34.01], [-4.36, 12.26, 33.89], [-4.36, 12.26, 29.86], [-1.51, 10.89, 30.73], [-4.36, 5.32, 40.3], [-7.14, 6.71, 40.82], [-7.14, 6.7, 37.42], [-4.36, 5.31, 37.2], [-4.36, 5.31, 34.08], [-7.14, 6.7, 34.0], [-7.16, 6.7, 29.74], [-4.46, 5.22, 30.86], [-0.19, 6.71, 40.3], [-2.97, 8.1, 40.82], [-2.97, 8.09, 37.42], [-0.19, 6.7, 37.2], [-0.18, 6.7, 34.02], [-2.97, 8.09, 33.88], [-3.04, 8.07, 30.36], [-0.12, 6.76, 30.76], [3.98, 8.1, 40.3], [1.2, 9.49, 40.82], [1.2, 9.48, 37.42], [3.98, 8.09, 37.2], [3.97, 8.07, 34.02], [1.2, 9.48, 34.01], [1.22, 9.48, 29.58], [3.91, 8.05, 30.74], [2.59, 12.27, 40.3], [-0.19, 13.66, 40.82], [-0.19, 13.65, 37.42], [2.59, 12.26, 37.2], [2.58, 12.26, 34.04], [-0.19, 13.65, 34.03], [-0.2, 13.64, 29.0], [2.51, 12.22, 30.81], [1.2, 2.54, 40.3], [-1.58, 3.93, 40.82], [-1.58, 3.92, 37.42], [1.2, 2.53, 37.2], [1.2, 2.53, 34.09], [-1.58, 3.92, 33.89], [-1.59, 3.92, 29.97], [1.3, 2.66, 30.9], [-5.75, 9.49, 40.3], [2.59, 5.32, 40.82], [2.59, 5.31, 37.42], [-5.75, 9.48, 37.2], [-5.75, 9.48, 34.08], [2.59, 5.3, 34.03], [2.57, 5.31, 29.05], [-5.88, 9.51, 30.88], [-2.97, 15.05, 40.3], [5.37, 10.88, 40.82], [5.37, 10.87, 37.42], [-2.97, 15.04, 37.2], [-2.96, 15.04, 34.09], [5.37, 10.86, 33.95], [5.44, 10.9, 30.53], [-2.82, 15.0, 30.88]], "largest_force_eV_per_A": 0.032}, "notes_on_the_results": {"known_limit": "Against measurements of liquid metals on crystals with a gap, this method's works of separation did worse than predicting no change. They are those of ideal, clean faces, and can be many times the measured ones, above all on diamond, SiC and nitrides. Our DFT code often warns that a k-mesh, which is shifted off Γ, lacks the crystal's symmetry. For 107 bulk crystals with that warning, the HSE06 gaps were within 0.1 eV of VASP's. Its effect on the slabs is untested. ", "warnings": ["Cu₂ZnGeSe₄'s bare levels, and so the dipole, are those of its partly filled plane, and may be far from a real surface's. So may the line-up, where the crystals hardly bond.", "The Fermi level has reached r²SCAN's own valence band, whose carriers hold it back, so the barriers are less sure. The edges are read just behind the relaxed atoms.", "The joined cell has rearranged, moving an atom of Cu in Cu₂ZnGeSe₄ by 3.0 Å and an atom of La in LaTe by 1.8 Å, and another search could end elsewhere."]}, "run_times": ["structure search with the learned potential PET-MAD and D3 (224 atoms): 378 s on 16 vCPUs (Intel Xeon).", "r²SCAN+rVV10 potentials and edges of a bulk crystal in our DFT code (8 atoms): 9 s on 16 vCPUs (Intel Xeon).", "HSE06 band edges of a bulk crystal in our DFT code (8 atoms): 12 s on 16 vCPUs (AMD EPYC).", "r²SCAN+rVV10 relaxation of a slab in our DFT code, 3 runs (64 to 224 atoms): 137 to 1,184 s each on 16 vCPUs (AMD EPYC).", "r²SCAN+rVV10 single point of a slab in our DFT code, 3 runs (64 to 224 atoms): 32 to 613 s each on 16 vCPUs (AMD EPYC)."]}